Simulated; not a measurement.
{"formula": "ScRu3Ga2", "space_group": "P-3m1", "property": "orbital make-up of the electronic states", "method": {"name": "r²SCAN, with Löwdin's projections of the states", "program": "our DFT code", "known_error": "In our tests on 61 crystals, our DFT code and VASP agreed within 0.05 eV on a centre and 1 point on a share nine times in ten, but another choice of orbitals often changes a share by 10 to 60% of itself, and typically moves a centre by 0.1 eV, or by 0.3 for an early metal's d and 0.7 for a metal's p."}, "notes": ["Our DFT code projects the states on free atoms' orbitals, made orthogonal by Löwdin's method, and our own script averages over energy, so counts and shares are approximate.", "A shell's centre is the mean energy of the middle 80% of its filled states, over all its element's atoms, and its marks are the means around their 10% and 90% points. Its count includes its share of the bonds, so a formally empty shell has one too.", "Energies are from the Fermi level, and states are counted down to −12 eV, or −17 for Sc 3d, Ga 4s and Ga 4p. A shell may have gaps between its marks, so its centre is a mean and needn't be a level. Weight in a distant band can pull a mark far out, and the centre too.", "Densities of states are of both spins, and are converged to about 5%, except beside narrow peaks and in dips. Those at the Fermi level are averaged over about 0.1 eV, so beside a steep edge they take in its tail.", "The rest of the states lies in shells that aren't named, such as most elements' outer s, or in no orbital, as between the atoms. Most metals' empty p shells aren't projected on, so their neighbours' counts and shares take in part of that weight.", "The d shell of Sc is wide enough to take in part of the neighbours' states, so its weight in the filled states and at the Fermi level can be too high."], "caution": "The crystal's structure or ground state is in some doubt; see the notes after the results.", "values": {"filled_shells": {"Sc 3d": {"electrons_per_atom": 1.8, "centre_eV": -2.22, "lower_mark_eV": -5.3, "upper_mark_eV": -0.6}, "Ru 4d": {"electrons_per_atom": 7.4, "centre_eV": -1.91, "lower_mark_eV": -4.1, "upper_mark_eV": -0.4}, "Ga 4s": {"electrons_per_atom": 1.0, "centre_eV": -7.08, "lower_mark_eV": -8.6, "upper_mark_eV": -3.8}, "Ga 4p": {"electrons_per_atom": 2.1, "centre_eV": -3.17, "lower_mark_eV": -5.9, "upper_mark_eV": -0.9}}, "states_at_the_fermi_level_per_eV_per_atom": 0.69, "mean_states_per_eV_per_atom_in_ranges_from_the_fermi_level": {"−1.5 to 0 eV": 1.26, "−0.3 to 0 eV": 1.07, "0 to 0.3 eV": 0.61, "0 to 1.5 eV": 0.31}, "shares_at_the_fermi_level_percent": {"Ru 4d": 80, "Ga 4p": 11, "Sc 3d": 4, "Ga 4s": 1, "the rest": 4}, "states_at_the_fermi_level_per_eV_per_atom_of_its_element": {"Sc 3d": 0.15, "Ru 4d": 1.11, "Ga 4s": 0.028, "Ga 4p": 0.22}}, "structure": {"cell": {"a": 4.356, "c": 5.237}, "sites": [["Sc", "1a", 0, 0, 0], ["Ru", "1b", 0, 0, 0.5], ["Ru", "2d", "1/3", "2/3", 0.1937], ["Ga", "2d", "1/3", "2/3", 0.6893]], "relaxed_in": "r²SCAN", "starting_structure": "a guess, made by putting other elements into another crystal's structure, and relaxing or resizing it with learned potentials"}, "ground_state": {"method": "r²SCAN", "program": "our DFT code", "energy_above_hull_meV_per_atom": 0, "magnetic_order": "none"}, "notes_on_the_results": {"notes": ["Within 1.5 eV of the Fermi level the density of states, per eV and atom and averaged over about 0.1 eV, is highest (1.54) at −1.30 eV. Within 1.5 eV of the Fermi level it is lowest (0.16) at +1.25 eV.", "The remaining notes are on the crystal's structure and ground state.", "Learned potentials relaxed some other structures of this formula and put them higher, and DFT didn't calculate them, so one may still be lower."]}, "run_times": {"this_property": ["Our DFT code, r²SCAN single point with density of states (6 atoms, 700 k-points, 3,757-point k-mesh for the density of states): 10 s on 16 vCPUs (AMD EPYC)."]}}